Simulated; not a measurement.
{"formula": "WAl3", "space_group": "C2/m", "property": "plasma frequency and Fermi velocity", "method": {"name": "r²SCAN", "program": "The DFT code and BoltzTraP2 26.3.1", "known_error": "In our tests on 28 metals, its plasma frequencies missed the measured ones by 13% in the median and were mostly too high, most of all in the magnets Fe and FeSn, at 1.7 and 2.6 times the measured."}, "notes": ["BoltzTraP2 interpolated the bands from 1968 irreducible k-points. The sums over the Fermi surface are at 300 K, without spin–orbit coupling. The plasma frequency is Drude's, unscreened. All electrons are taken to have one mean free path λ, which isn't calculated. Correlations that make electrons heavier are left out."], "caution": "Some of these results are doubtful; see the notes after them.", "values": {"plasma_frequency_eV": 0.75, "rms_fermi_velocity_1e5_m_per_s": 2.99, "resistivity_times_mean_free_path_1e-16_ohm_m2": 308, "lowest_plasma_frequency_eV": 0.6, "highest_plasma_frequency_eV": 0.92, "resistivity_times_mean_free_path_along_best_axis_1e-16_ohm_m2": 234, "resistivity_times_mean_free_path_along_worst_axis_1e-16_ohm_m2": 382}, "structure": {"cell": {"a": 16.342, "b": 3.61, "c": 8.299, "beta": 102.08}, "sites": [["W", "4i", 0.0734, 0, 0.1779], ["W", "4i", 0.3063, 0, 0.2727], ["Al", "4i", 0.0642, 0, 0.6769], ["Al", "4i", 0.1876, 0, 0.9705], ["Al", "4i", 0.189, 0, 0.4788], ["Al", "4i", 0.3117, 0, 0.7807], ["Al", "4i", 0.433, 0, 0.5788], ["Al", "4i", 0.4397, 0, 0.0852]], "relaxed_in": "r²SCAN", "starting_structure": "a guess, made by putting other elements into another crystal's structure, and relaxing or resizing it with learned potentials"}, "ground_state": {"method": "r²SCAN", "program": "dft", "energy_above_hull_meV_per_atom": 0, "magnetic_order": "none"}, "notes_on_the_results": {"notes": ["The plasma frequency is 0.92 eV at 7° from [101], 0.69 at 24° from c and 0.60 along b, with a root mean square of 0.75. On their own k-mesh, these sums have 0.036 states per eV and atom at the Fermi level.", "The resistivity times λ is 234 × 10⁻¹⁶ Ω m² at 8° from [101], 351 along b and 382 at 25° from c, with a harmonic mean of 308.", "In this method it has few carriers, whose number rests on a slight overlap of the bands, so these figures are only rough.", "The remaining notes are on the crystal's structure and ground state.", "The ground state's bands, in r²SCAN, touch or overlap only slightly, and that functional can close a real gap."]}, "run_times": {"this_property": ["r²SCAN single point with band energies, 8 runs (16 atoms, 192 k-points): from 12 s (bands at 320 k-points) to 44 s (bands at 984 k-points) on 16 vCPUs (AMD EPYC), summing to 2.8 min.", "BoltzTraP2, band interpolation and Boltzmann transport, 4 runs (16 atoms): from 4 s (5 bands, 104 irreducible k-points) to 19 s (6 bands, 1,968 irreducible k-points) on 4 vCPUs (AMD EPYC), summing to 32 s.", "Together these used 46 vCPU-minutes."]}}